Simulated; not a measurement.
{"series": "Paramagnetic pairs with a vacancy of Ga in wurtzite GaN, at the charge -3", "what_changes": "its partner (a small v is a vacancy)", "about": "These values are gathered from the members' own records, and the series may have further members that aren't given here. A pair of members is compared in the methods that have both. The methods disagree on it if two put it in opposite orders, each by more than any stated margin, and it's otherwise too close to tell if one is within that margin. Signs are counted likewise. A percentage is null where the mean size is within the margin. Agreement between methods doesn't show that they're right.", "quantities": [{"quantity": "the principal hyperfine coupling of ⁶⁹Ga, for the shell and along the axis where it's largest in HSE06, in MHz", "methods_and_checks": ["These are calculated by DFT in VASP, in HSE06, a dielectric-dependent PBE0, r²SCAN and PBEsol, all at HSE06's static structure, with no spin–orbit coupling. Even in the hybrids, a small isotropic part can be off by tens of per cent or more for that reason, as each record's tests on radicals show. Each cell has one k-point. For the same spin density a coupling goes as 1/S. Against measured couplings, HSE06's median error in size was 7% for nuclei other than transition-metal guests' own, which passed our check, and 39% for those, which missed it: d³ and d⁵ ions were too small, and the d⁷ and d⁸ ions of Co, Ni and Cu too large."], "members": [{"member": "Fe_Ga, S = 5/2", "HSE06": 22.3, "DD-PBE0": 24.3, "r²SCAN": 26.1, "PBEsol": 31.8}, {"member": "Mn_Ga, S = 2", "note": "has opposed spins", "HSE06": 43.3, "DD-PBE0": 43.8, "r²SCAN": 48.8, "PBEsol": 48.5}], "agreement": {"margin": 1.0, "all methods": {"on_each_member's_sign": {"agree": 2, "disagree": 0}, "on_each_pair's_order": {"agree": 1, "disagree": 0}}, "DD-PBE0 against HSE06": {"on_each_member's_sign": {"agree": 2, "disagree": 0}, "on_each_pair's_order": {"agree": 1, "disagree": 0}, "mean_difference": 1.25, "mean_absolute_difference_as_percent_of_the_mean_size": 3.8, "mean_absolute_difference_in_changes_between_members_as_percent_of_their_mean_size": 7.1}, "r²SCAN against HSE06": {"on_each_member's_sign": {"agree": 2, "disagree": 0}, "on_each_pair's_order": {"agree": 1, "disagree": 0}, "mean_difference": 4.65, "mean_absolute_difference_as_percent_of_the_mean_size": 14.2, "mean_absolute_difference_in_changes_between_members_as_percent_of_their_mean_size": 8.1}, "PBEsol against HSE06": {"on_each_member's_sign": {"agree": 2, "disagree": 0}, "on_each_pair's_order": {"agree": 1, "disagree": 0}, "mean_difference": 7.35, "mean_absolute_difference_as_percent_of_the_mean_size": 22.4, "mean_absolute_difference_in_changes_between_members_as_percent_of_their_mean_size": 20.5}}}, {"quantity": "the principal hyperfine coupling of ¹⁴N, for the shell and along the axis where it's largest in HSE06, in MHz", "methods_and_checks": ["These are calculated by DFT in VASP, in HSE06, a dielectric-dependent PBE0, r²SCAN and PBEsol, all at HSE06's static structure, with no spin–orbit coupling. Even in the hybrids, a small isotropic part can be off by tens of per cent or more for that reason, as each record's tests on radicals show. Each cell has one k-point. For the same spin density a coupling goes as 1/S. Against measured couplings, HSE06's median error in size was 7% for nuclei other than transition-metal guests' own, which passed our check, and 39% for those, which missed it: d³ and d⁵ ions were too small, and the d⁷ and d⁸ ions of Co, Ni and Cu too large."], "members": [{"member": "Fe_Ga, S = 5/2", "HSE06": 9.75, "DD-PBE0": 9.58, "r²SCAN": 11.6, "PBEsol": 8.61}, {"member": "Mn_Ga, S = 2", "note": "has opposed spins", "HSE06": -10.1, "DD-PBE0": -8.06, "r²SCAN": -7.92, "PBEsol": -3.8}], "agreement": {"margin": 1.0, "all methods": {"on_each_member's_sign": {"agree": 2, "disagree": 0}, "on_each_pair's_order": {"agree": 1, "disagree": 0}}, "DD-PBE0 against HSE06": {"on_each_member's_sign": {"agree": 2, "disagree": 0}, "on_each_pair's_order": {"agree": 1, "disagree": 0}, "mean_difference": 0.935, "mean_absolute_difference_as_percent_of_the_mean_size": 11.1, "mean_absolute_difference_in_changes_between_members_as_percent_of_their_mean_size": 11.1}, "r²SCAN against HSE06": {"on_each_member's_sign": {"agree": 2, "disagree": 0}, "on_each_pair's_order": {"agree": 1, "disagree": 0}, "mean_difference": 2.01, "mean_absolute_difference_as_percent_of_the_mean_size": 20.3, "mean_absolute_difference_in_changes_between_members_as_percent_of_their_mean_size": 1.7}, "PBEsol against HSE06": {"on_each_member's_sign": {"agree": 2, "disagree": 0}, "on_each_pair's_order": {"agree": 1, "disagree": 0}, "mean_difference": 2.58, "mean_absolute_difference_as_percent_of_the_mean_size": 37.5, "mean_absolute_difference_in_changes_between_members_as_percent_of_their_mean_size": 37.5}}}]}